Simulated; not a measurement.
{"formula": "Rb2ZrSeS2", "space_group": "Cmcm", "property": "Bader charges", "method": {"name": "r²SCAN+rVV10, with Bader's analysis of the density", "program": "our DFT code", "known_error": "In our tests on over 100 crystals, our DFT code's and VASP's mean charges of an element differed by 0.01 e in the median, and by about 0.3 e at most, in perchlorates, where our DFT code's match a calculation with all the electrons."}, "notes": ["A Bader charge is not an oxidation state: in a salt it's usually smaller, and in an alloy it also counts how the atoms share the space.", "Our own script averages the atoms' charges, and gives any maximum of the density on a bond between two like atoms of a non-metal or metalloid to those atoms.", "The remaining notes are on the crystal's structure and ground state.", "The gap in r²SCAN+rVV10 is typically 20 to 30% too narrow, by our tests."], "structure": {"cell": {"a": 12.11, "b": 9.077, "c": 6.818}, "sites": [["Rb", "8g", 0.1601, 0.1713, 0.25], ["Zr", "4c", 0, 0.5812, 0.25], ["Se", "4c", 0, 0.8547, 0.25], ["S", "8e", 0.3586, 0, 0]], "relaxed_in": "r²SCAN+rVV10", "starting_structure": "a guess, made by putting other elements into another crystal's structure, and relaxing or resizing it with learned potentials"}, "values": {"mean_charges_e": {"Rb": 0.82, "Zr": 2.07, "Se": -1.2, "S": -1.26}, "mean_basin_volumes_Å3": {"Rb": 29.2, "Zr": 14.0, "Se": 48.0, "S": 33.5}}, "ground_state": {"method": "r²SCAN+rVV10", "program": "our DFT code", "energy_above_hull_meV_per_atom": 0, "magnetic_order": "none"}, "notes_on_the_results": {"notes": ["The remaining notes are on the crystal's structure and ground state.", "The crystal's relaxation began in space group C2/c with 12 atoms in the primitive cell, and ended within 0.03 Å of the higher symmetry of space group Cmcm."]}, "run_times": {"this_property": ["Our DFT code, r²SCAN+rVV10 single point with Bader charges (12 atoms, 96 k-points): 29 s on 4 vCPUs (Intel Xeon)."]}}